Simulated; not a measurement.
{"subject": "Diffusion of O along the metastable form of the coincidence interface of Mo(110) with two sheets of graphene", "series": ["Solutes and the host's own atoms diffusing along the metastable form of the coincidence interface of Mo(110) with two sheets of graphene, in which the moving element changes", "Diffusion of O along interfaces of Mo (bcc), in which the liner or cap changes"], "method": "Plane-wave PAW r²SCAN+rVV10, at a cutoff of 540 eV, with no spin–orbit coupling, zero-point energy, tunnelling or entropy. The periodic cell has 184 sites and one defect, 10.4 Å from its images. Its size is fixed, as are the atoms at its second interface, 13.3 Å away through the Mo and 5.8 Å on the other side. The sheets were kept from sliding as a whole. The perfect crystal's cell has 128 sites, and meshes that are about as dense. A learned potential proposed the defect's forms and the hops between them, some of several atoms at once, from 4.5 Å into the Mo, where heights are negative, to 1.0 Å beyond the interface. The guest wasn't tried on the sites of the C or inside that, where it may lie lower. An optimiser of ours then relaxed on r²SCAN+rVV10's forces the forms that might be lowest, and the forms and saddles of the lowest routes, aiming at 0.03 eV/Å, on 4 k-points and with a Gaussian smearing of 0.25 eV. Those runs had no spin. Hops in which atoms pass from site to site in a ring round the cell were left out. Each relaxed hop was traced from end to end, in steps that move no atom by more than about 1 Å, so a short one may have no points but its ends and its top. No frequencies were calculated. Each energy is a single point on 27 k-points, with a search for lower electronic states, extrapolated from a smearing of 0.15 eV. There the program solves a few k-points and interpolates to the rest, and the search's trials take a coarser mesh. The other methods are such single points on r²SCAN+rVV10's deciding structures, on 27 k-points, scaled to their own volume of Mo: rev-vdW-DF2 (510 eV, lengths × 1.0015) and RPBE+D4 (510 eV, lengths × 0.9959). Lengths, charges and moments are r²SCAN+rVV10's. A route is a chain of hops that carries O on without end, at least partly along the named direction, and its migration barrier is its highest point over that defect's lowest form. Each activation energy counts from the lowest state in its own cell, so where the interface binds the mover it can have a higher one than the crystal and still carry more. An activation energy adds the cost of forming that defect from the lowest state of O in the same cell, with the host's atoms taken from or given to the perfect crystal. O was made to travel only as an interstitial.", "known_errors": "In random cases without a gap, a second search, twice as hard and on another potential, changed the easiest direction's value by 0.03 eV on average (2% of the mean value), and by over 0.1 eV in 4 of 32, and the other direction's by 0.02 eV on average (1% of the mean value), and by over 0.1 eV in 3 of 32. In tests, mostly of metals' grain boundaries, a new search in a cell of about twice the area changed the easiest direction's value by 0.15 eV on average (8% of the mean value), and by over 0.1 eV in 7 of 12, and the other direction's by 0.13 eV on average (6% of the mean value), and by over 0.1 eV in 3 of 11. One ordered boundary or interface at 0 K isn't a real one, which is more disordered and has many routes.", "lab_check": "This sort missed its lab check, of activation energies along wires' interfaces. Differences between liners or caps were off by 0.39 eV, or 128% of their measured size. Real liners and caps are often amorphous, and ours are crystals.", "clean_interface": {"method": "r²SCAN+rVV10", "surface_cells_of_wire_and_partner": [16, 22], "angle_between_their_shortest_lattice_vectors_deg": 6.2, "wire_strain_percent": 0, "partner_principal_strains_percent": [-0.1, -2.6], "wire_thickness_A": 13.3, "partner_thickness_A": 5.8, "wire_atoms_in_a_full_layer": 16, "wire_atoms_added_at_the_interface": 0, "wires_outer_layers": [{"atoms": 16, "spacing_from_the_partners_first_layer_A": 2.36}], "pairs_across_the_interface": {"Mo-C": {"shortest_A": 2.25, "within_2.76_A": {"pairs_per_nm2": 39.4, "mean_A": 2.5}}}, "work_of_separation_J_m2": 0.97, "work_of_parting_one_layer_within_the_wire_J_m2": 6.69, "found_by": "learned potentials' searches over translations and the number of the wire's atoms, with the lowest forms relaxed in r²SCAN+rVV10. The orientation and termination were chosen, and the interface was kept sharp."}, "doubts": ["Some of these results are doubtful; see the notes after them."], "in_the_perfect_crystal": [{"defect": "O on a site", "searched": {"PET-MAD": {"starts": 5, "forms": 1}, "r²SCAN+rVV10": {"forms": 1}}, "forms": [{"form": "A", "O": {"neighbours_A": {"Mo": [2.03, 2.18, 2.18, 2.18, 2.18]}, "next_atom_beyond_those_A": 3.42, "Voronoi_volume_A3": 13.3, "from_the_nearest_Mo_site_A": 1.29, "Bader_charge_e": -1.2}, "over_the_lowest_form_eV": {"r²SCAN+rVV10": 0.0}}], "lowest_form_over_the_lowest_state_of_O_here_eV": {"r²SCAN+rVV10": 0.38, "rev-vdW-DF2": 0.27, "RPBE+D4": 0.48}}, {"defect": "O as an interstitial", "searched": {"PET-MAD": {"starts": 22, "forms": 2, "paths": 24}, "r²SCAN+rVV10": {"forms": 1, "paths": 1, "further_tops_looked_at": 3}}, "forms": [{"form": "A", "O": {"neighbours_A": {"Mo": [1.93, 1.93, 2.21, 2.22, 2.26, 2.28]}, "next_atom_beyond_those_A": 3.5, "Voronoi_volume_A3": 9.7, "Bader_charge_e": -1.29}, "over_the_lowest_form_eV": {"r²SCAN+rVV10": 0.01}}], "lowest_form_over_the_lowest_state_of_O_here_eV": {"r²SCAN+rVV10": 0.0, "rev-vdW-DF2": 0.0, "RPBE+D4": 0.0}, "main_hops": [{"hop": 1, "between_forms": ["A", "A"], "atoms_that_move_A": [["O", 1.6]], "O_at_the_top": {"neighbours_A": {"Mo": [1.95, 1.95, 1.96, 1.96]}, "next_atom_beyond_those_A": 2.86, "Voronoi_volume_A3": 10.1, "Bader_charge_e": -1.24}, "top_over_its_two_ends_eV": {"r²SCAN+rVV10": [-0.01, -0.01]}, "top_over_the_lowest_form_eV": {"r²SCAN+rVV10": 0.0}}], "lowest_route_in_any_direction": {"hops_in_a_repeat": 2, "repeat_A": 3.14, "highest_hop": 1, "migration_barrier_eV": {"r²SCAN+rVV10": 0.01, "rev-vdW-DF2": 0.07, "RPBE+D4": 0.06}}}], "at_the_interface": [{"defect": "O on a site", "searched": {"PET-MAD": {"starts": 48, "forms": 32}, "r²SCAN+rVV10": {"forms": 1}}, "forms": [{"form": "A", "O": {"height_A": -1.12, "neighbours_A": {"Mo": [2.05, 2.14, 2.15, 2.16]}, "next_atom_beyond_those_A": 2.72, "Voronoi_volume_A3": 14.1, "from_the_nearest_Mo_site_A": 1.44, "Bader_charge_e": -1.16}, "over_the_lowest_form_eV": {"r²SCAN+rVV10": 0.0}}]}, {"defect": "O as an interstitial", "searched": {"PET-MAD": {"starts": 224, "forms": 50, "paths": 235}, "r²SCAN+rVV10": {"forms": 8, "paths": 7, "further_tops_looked_at": 5}}, "forms": [{"form": "A", "O": {"height_A": -0.32, "neighbours_A": {"Mo": [1.96, 1.98, 2.0]}, "next_atom_beyond_those_A": 2.31, "Voronoi_volume_A3": 11.2, "Bader_charge_e": -1.14}, "atoms_between_sites": ["Mo", "O"], "over_the_lowest_form_eV": {"r²SCAN+rVV10": 0.0}}, {"form": "B", "O": {"height_A": -0.35, "neighbours_A": {"Mo": [1.94, 1.96, 2.03]}, "next_atom_beyond_those_A": 2.3, "Voronoi_volume_A3": 11.0, "Bader_charge_e": -1.14}, "atoms_between_sites": ["Mo", "O"], "host_atoms_well_off_their_sites": 1, "over_the_lowest_form_eV": {"r²SCAN+rVV10": 0.18}}, {"form": "C", "O": {"height_A": -0.43, "neighbours_A": {"Mo": [1.97, 1.98, 2.16], "C": [2.35]}, "next_atom_beyond_those_A": 2.48, "Voronoi_volume_A3": 11.1, "Bader_charge_e": -1.16}, "atoms_between_sites": ["Mo", "O"], "host_atoms_well_off_their_sites": 1, "over_the_lowest_form_eV": {"r²SCAN+rVV10": 0.39}}, {"form": "D", "O": {"height_A": -0.38, "neighbours_A": {"Mo": [1.95, 1.96, 2.02]}, "next_atom_beyond_those_A": 2.32, "Voronoi_volume_A3": 10.9, "Bader_charge_e": -1.14}, "over_the_lowest_form_eV": {"r²SCAN+rVV10": 0.43}}, {"form": "E", "O": {"height_A": -0.52, "neighbours_A": {"Mo": [1.98, 1.99]}, "next_atom_beyond_those_A": 2.23, "Voronoi_volume_A3": 10.8, "Bader_charge_e": -1.18}, "over_the_lowest_form_eV": {"r²SCAN+rVV10": 0.77}}, {"form": "F", "O": {"height_A": -0.39, "neighbours_A": {"Mo": [1.92, 1.99, 1.99]}, "next_atom_beyond_those_A": 2.29, "Voronoi_volume_A3": 10.9, "Bader_charge_e": -1.14}, "over_the_lowest_form_eV": {"r²SCAN+rVV10": 0.93}}], "lowest_form_over_the_lowest_state_of_O_here_eV": {"r²SCAN+rVV10": 0.0, "rev-vdW-DF2": 0.0, "RPBE+D4": 0.0}, "main_hops": [{"hop": 1, "between_forms": ["D", "B"], "atoms_that_move_A": [["O", 2.64]], "O_at_the_top": {"height_A": -0.3, "neighbours_A": {"Mo": [1.86, 1.9]}, "next_atom_beyond_those_A": 2.23, "Voronoi_volume_A3": 11.7, "Bader_charge_e": -1.09}, "top_over_its_two_ends_eV": {"r²SCAN+rVV10": [1.21, 1.45]}, "top_over_the_lowest_form_eV": {"r²SCAN+rVV10": 1.63}}, {"hop": 2, "between_forms": ["D", "E"], "atoms_that_move_A": [["O", 2.38]], "O_at_the_top": {"height_A": -0.32, "neighbours_A": {"Mo": [1.87, 1.89]}, "next_atom_beyond_those_A": 2.26, "Voronoi_volume_A3": 11.7, "Bader_charge_e": -1.09}, "top_over_its_two_ends_eV": {"r²SCAN+rVV10": [1.31, 0.97]}, "top_over_the_lowest_form_eV": {"r²SCAN+rVV10": 1.74}}, {"hop": 3, "between_forms": ["F", "C"], "atoms_that_move_A": [["O", 2.04]], "O_at_the_top": {"height_A": -0.33, "neighbours_A": {"Mo": [1.87, 1.88]}, "next_atom_beyond_those_A": 2.28, "Voronoi_volume_A3": 11.5, "Bader_charge_e": -1.09}, "top_over_its_two_ends_eV": {"r²SCAN+rVV10": [0.84, 1.38]}, "top_over_the_lowest_form_eV": {"r²SCAN+rVV10": 1.77}}, {"hop": 4, "between_forms": ["E", "F"], "atoms_that_move_A": [["O", 2.09]], "O_at_the_top": {"height_A": -0.32, "neighbours_A": {"Mo": [1.87, 1.88]}, "next_atom_beyond_those_A": 2.43, "Voronoi_volume_A3": 11.4, "Bader_charge_e": -1.1}, "top_over_its_two_ends_eV": {"r²SCAN+rVV10": [1.06, 0.9]}, "top_over_the_lowest_form_eV": {"r²SCAN+rVV10": 1.83}}], "lowest_route_along_[-111]": {"hops_in_a_repeat": 6, "repeat_A": {"[-111]": 1.82, "[1-12]": 10.27}, "highest_hop": 4, "migration_barrier_eV": {"r²SCAN+rVV10": 1.83, "rev-vdW-DF2": 1.77, "RPBE+D4": 1.58}}, "lowest_route_along_[1-12]": {"hops_in_a_repeat": 6, "repeat_A": {"[-111]": 1.82, "[1-12]": 10.27}, "highest_hop": 4, "migration_barrier_eV": {"r²SCAN+rVV10": 1.83, "rev-vdW-DF2": 1.77, "RPBE+D4": 1.58}}}], "result": {"in the perfect crystal": {"carried_in_r²SCAN+rVV10_by": "O as an interstitial", "activation_energy_eV": {"r²SCAN+rVV10": 0.01, "rev-vdW-DF2": 0.07, "RPBE+D4": 0.06}}, "along [-111]": {"carried_in_r²SCAN+rVV10_by": "O as an interstitial", "activation_energy_eV": {"r²SCAN+rVV10": 1.83, "rev-vdW-DF2": 1.77, "RPBE+D4": 1.58}}, "along [1-12]": {"carried_in_r²SCAN+rVV10_by": "O as an interstitial", "activation_energy_eV": {"r²SCAN+rVV10": 1.83, "rev-vdW-DF2": 1.77, "RPBE+D4": 1.58}}, "segregation_energy_eV_negative_if_bound": {"r²SCAN+rVV10": -3.2, "rev-vdW-DF2": -3.0, "RPBE+D4": -3.92}, "easiest_direction_less_the_perfect_crystal_eV": {"r²SCAN+rVV10": 1.82, "rev-vdW-DF2": 1.69, "RPBE+D4": 1.52}, "with_the_segregation_energy_counted": {"about": "That difference plus the segregation energy is the change in the activation energy of the flux of O, while it's dilute and in equilibrium with the perfect crystal. A strongly bound one soon fills its sites, and then gains less."}, "log10_rates": {"about": "The common logarithm of (kT/h) exp(−E/kT), per second, with that activation energy as E. The prefactor is assumed, and entropies and correlation are left out, so it may be off by a few powers of ten.", "at_100_C": {"easiest direction": {"r²SCAN+rVV10": -11.8, "rev-vdW-DF2": -11.0, "RPBE+D4": -8.4, "spread": 3.4}, "perfect crystal": {"r²SCAN+rVV10": 12.8, "rev-vdW-DF2": 11.9, "RPBE+D4": 12.1, "spread": 0.9}}, "at_400_C": {"easiest direction": {"r²SCAN+rVV10": -0.6, "rev-vdW-DF2": -0.1, "RPBE+D4": 1.3, "spread": 1.9}, "perfect crystal": {"r²SCAN+rVV10": 13.1, "rev-vdW-DF2": 12.6, "RPBE+D4": 12.7, "spread": 0.5}}}}, "structures": {"of": "O as an interstitial, at the interface, relaxed in r²SCAN+rVV10", "cell_A": [[1.8149, 10.2666, 0.0], [-9.9819, 5.1333, 0.0], [1.5075, -0.8407, 19.092]], "interface_at_z_A": 9.55, "symbols": "Mo Mo Mo Mo Mo Mo Mo Mo Mo Mo Mo Mo Mo Mo Mo Mo C C C C C C C C C C C C C C C C C C C C C C C C C C C C C C C C C C C C C C C C C C C C Mo Mo Mo Mo Mo Mo Mo Mo Mo Mo Mo Mo Mo Mo Mo Mo Mo Mo Mo Mo Mo Mo Mo Mo Mo Mo Mo Mo Mo Mo Mo Mo Mo Mo Mo Mo Mo Mo Mo Mo Mo Mo Mo Mo Mo Mo Mo Mo Mo Mo Mo Mo Mo Mo Mo Mo Mo Mo Mo Mo Mo Mo Mo Mo Mo Mo Mo Mo Mo Mo Mo Mo Mo Mo Mo Mo Mo Mo Mo Mo C C C C C C C C C C C C C C C C C C C C C C C C C C C C C C C C C C C C C C C C C C C C O", "lowest_form_A": [[-5.26, 4.51, 16.37], [-6.19, 7.1, 16.36], [-1.63, 1.92, 16.48], [-2.52, 4.49, 16.45], [-3.46, 7.07, 16.37], [-4.36, 9.66, 16.45], [-5.26, 12.22, 16.44], [-7.99, 4.55, 16.38], [1.06, 1.99, 16.45], [0.18, 4.54, 16.46], [-0.74, 7.1, 16.45], [-1.67, 9.67, 16.42], [-2.56, 12.25, 16.39], [-7.07, 9.63, 16.37], [2.01, 7.07, 16.4], [1.08, 9.63, 16.46], [-6.46, 11.75, 13.6], [-5.5, 10.75, 13.44], [-4.11, 11.04, 13.48], [-3.15, 10.04, 13.64], [-1.8, 10.33, 14.01], [-0.81, 9.35, 14.14], [0.59, 9.65, 14.22], [1.58, 8.65, 14.14], [-5.89, 9.42, 13.6], [-4.92, 8.42, 13.59], [-3.55, 8.72, 13.62], [-2.59, 7.72, 13.9], [-1.21, 8.01, 14.1], [-0.22, 7.02, 14.18], [1.18, 7.31, 14.11], [2.16, 6.32, 13.94], [-7.63, 7.79, 14.15], [-6.66, 6.78, 14.03], [-5.31, 7.11, 13.86], [-4.35, 6.09, 13.98], [-2.99, 6.4, 14.01], [-2.02, 5.38, 14.21], [-0.62, 5.68, 14.28], [0.38, 4.68, 14.21], [1.77, 4.99, 14.09], [-7.23, 9.13, 13.97], [-7.07, 5.44, 14.02], [-6.11, 4.42, 13.92], [-4.76, 4.75, 14.05], [-3.8, 3.74, 14.2], [-2.41, 4.06, 14.2], [-1.42, 3.05, 14.32], [-0.02, 3.34, 14.31], [0.97, 2.34, 14.2], [-4.69, 13.37, 13.67], [-3.72, 12.37, 13.69], [-4.2, 2.4, 14.05], [-1.4, 11.67, 14.18], [-1.82, 1.72, 14.25], [-0.82, 0.72, 14.33], [0.57, 1.01, 14.24], [-8.44, 5.13, 14.06], [-7.02, 14.07, 13.96], [-6.06, 13.08, 13.66], [-6.2, 3.24, 18.55], [-7.08, 5.8, 18.55], [-0.76, 10.92, 18.59], [-3.48, 3.23, 18.59], [-4.36, 5.81, 18.54], [-5.26, 8.37, 18.55], [-6.18, 10.95, 18.56], [2.89, 8.38, 18.58], [0.18, 0.67, 18.61], [-0.73, 3.24, 18.63], [-1.64, 5.8, 18.61], [-2.55, 8.36, 18.58], [-3.47, 10.92, 18.57], [2.02, 3.24, 18.58], [1.1, 5.81, 18.58], [0.17, 8.36, 18.59], [-6.78, 13.05, 1.69], [-9.5, 5.35, 1.7], [-3.15, 10.48, 1.71], [-4.07, 13.06, 1.7], [-6.79, 5.36, 1.69], [-7.69, 7.92, 1.69], [-8.6, 10.49, 1.7], [0.48, 7.92, 1.71], [-0.43, 10.49, 1.71], [-3.16, 2.79, 1.72], [-4.07, 5.36, 1.7], [-4.97, 7.93, 1.69], [-5.88, 10.49, 1.69], [-0.42, 2.78, 1.71], [-1.33, 5.35, 1.71], [-2.24, 7.92, 1.71], [-7.7, 11.77, 3.92], [1.39, 9.19, 3.92], [-4.06, 9.19, 3.92], [-4.97, 11.77, 3.91], [-7.69, 4.06, 3.92], [-8.6, 6.63, 3.92], [0.48, 4.06, 3.92], [-0.44, 6.63, 3.93], [-1.33, 9.2, 3.93], [-2.25, 11.77, 3.92], [-4.97, 4.07, 3.91], [-5.88, 6.64, 3.9], [-6.78, 9.19, 3.91], [-1.34, 1.49, 3.92], [-2.24, 4.06, 3.93], [-3.15, 6.63, 3.92], [1.37, 5.34, 6.12], [0.47, 7.9, 6.18], [-4.97, 7.91, 6.11], [-5.88, 10.47, 6.09], [-6.8, 13.04, 6.12], [0.48, 0.19, 6.15], [-0.42, 2.75, 6.14], [-1.36, 5.34, 6.18], [-2.25, 7.89, 6.17], [-3.14, 10.49, 6.12], [-4.06, 13.06, 6.12], [-6.79, 5.34, 6.13], [-7.7, 7.89, 6.13], [-0.42, 10.44, 6.11], [-3.15, 2.79, 6.14], [-4.09, 5.36, 6.12], [0.52, 4.06, 8.32], [-0.41, 6.59, 8.37], [-5.87, 6.63, 8.3], [-6.8, 9.17, 8.28], [-7.68, 11.69, 8.28], [1.36, 9.15, 8.36], [-1.35, 1.41, 8.25], [-2.35, 4.12, 8.26], [-3.16, 6.66, 8.36], [-4.08, 9.25, 8.25], [-4.97, 11.8, 8.24], [-7.71, 4.08, 8.3], [-8.54, 6.57, 8.34], [-1.36, 9.21, 8.33], [-2.24, 11.74, 8.3], [-4.96, 4.06, 8.3], [-7.1, 12.72, 10.51], [-7.5, 11.39, 10.57], [-4.71, 12.01, 10.46], [-5.11, 10.68, 10.37], [-2.31, 11.34, 10.65], [-2.72, 9.99, 10.46], [-0.01, 10.64, 11.09], [-0.4, 9.32, 10.76], [-6.52, 10.38, 10.41], [-6.93, 9.05, 10.55], [-4.11, 9.67, 10.48], [-4.51, 8.34, 10.47], [-1.76, 8.98, 10.61], [-2.16, 7.63, 10.66], [0.56, 8.3, 10.74], [0.15, 6.95, 10.77], [-8.3, 8.75, 10.86], [1.3, 2.28, 11.03], [-5.92, 8.05, 10.44], [-6.32, 6.72, 10.57], [-3.53, 7.33, 10.66], [-3.93, 6.01, 10.8], [-1.21, 6.62, 10.88], [-1.6, 5.32, 11.23], [1.11, 5.94, 10.76], [0.72, 4.62, 11.03], [-7.72, 6.43, 10.73], [-8.11, 5.09, 10.72], [-5.32, 5.72, 10.63], [-5.72, 4.38, 10.62], [-2.98, 5.01, 11.13], [-3.38, 3.68, 11.14], [-0.63, 4.33, 11.4], [-1.03, 2.99, 11.53], [-7.12, 4.09, 10.54], [-5.71, 13.02, 10.42], [-4.72, 3.39, 10.74], [-3.31, 12.32, 10.55], [-2.42, 2.68, 11.38], [-0.98, 11.64, 11.08], [-0.05, 1.98, 11.38], [-0.45, 0.66, 11.22], [2.32, 9.93, 10.92], [1.92, 8.61, 10.74], [-0.98, 3.09, 9.22]], "top_of_the_easiest_route_A": [[-5.26, 4.51, 16.37], [-6.19, 7.1, 16.36], [-1.63, 1.92, 16.48], [-2.52, 4.49, 16.45], [-3.46, 7.07, 16.37], [-4.36, 9.66, 16.45], [-5.26, 12.22, 16.44], [-7.99, 4.55, 16.38], [1.06, 1.99, 16.45], [0.18, 4.54, 16.46], [-0.74, 7.1, 16.45], [-1.67, 9.67, 16.42], [-2.56, 12.25, 16.39], [-7.07, 9.63, 16.37], [2.01, 7.07, 16.4], [1.08, 9.63, 16.46], [-6.46, 11.75, 13.6], [-5.5, 10.75, 13.44], [-4.11, 11.04, 13.48], [-3.15, 10.04, 13.64], [-1.8, 10.33, 14.01], [-0.81, 9.35, 14.14], [0.59, 9.65, 14.22], [1.58, 8.65, 14.14], [-5.89, 9.42, 13.6], [-4.92, 8.42, 13.59], [-3.55, 8.72, 13.62], [-2.59, 7.72, 13.9], [-1.21, 8.01, 14.1], [-0.22, 7.02, 14.18], [1.18, 7.31, 14.11], [2.16, 6.32, 13.94], [-7.63, 7.79, 14.15], [-6.66, 6.78, 14.03], [-5.31, 7.11, 13.86], [-4.35, 6.09, 13.98], [-2.99, 6.4, 14.01], [-2.02, 5.38, 14.21], [-0.62, 5.68, 14.28], [0.38, 4.68, 14.21], [1.77, 4.99, 14.09], [-7.23, 9.13, 13.97], [-7.07, 5.44, 14.02], [-6.11, 4.42, 13.92], [-4.76, 4.75, 14.05], [-3.8, 3.74, 14.2], [-2.41, 4.06, 14.2], [-1.42, 3.05, 14.32], [-0.02, 3.34, 14.31], [0.97, 2.34, 14.2], [-4.69, 13.37, 13.67], [-3.72, 12.37, 13.69], [-4.2, 2.4, 14.05], [-1.4, 11.67, 14.18], [-1.82, 1.72, 14.25], [-0.82, 0.72, 14.33], [0.57, 1.01, 14.24], [-8.44, 5.13, 14.06], [-7.02, 14.07, 13.96], [-6.06, 13.08, 13.66], [-6.19, 3.23, 18.55], [-7.08, 5.8, 18.54], [-0.75, 10.92, 18.59], [-3.48, 3.23, 18.58], [-4.36, 5.81, 18.54], [-5.25, 8.37, 18.54], [-6.17, 10.95, 18.55], [2.9, 8.37, 18.57], [0.18, 0.67, 18.61], [-0.73, 3.24, 18.62], [-1.64, 5.8, 18.6], [-2.54, 8.36, 18.57], [-3.46, 10.92, 18.56], [2.02, 3.24, 18.57], [1.11, 5.81, 18.58], [0.18, 8.36, 18.58], [-6.77, 13.06, 1.68], [-9.49, 5.35, 1.68], [-3.15, 10.49, 1.69], [-4.05, 13.06, 1.69], [-6.78, 5.36, 1.68], [-7.67, 7.92, 1.68], [-8.58, 10.49, 1.69], [0.49, 7.92, 1.69], [-0.42, 10.49, 1.69], [-3.15, 2.79, 1.7], [-4.06, 5.36, 1.69], [-4.96, 7.92, 1.68], [-5.87, 10.49, 1.68], [-0.41, 2.78, 1.69], [-1.32, 5.35, 1.7], [-2.23, 7.91, 1.7], [-7.67, 11.77, 3.9], [1.4, 9.2, 3.9], [-4.05, 9.2, 3.9], [-4.96, 11.77, 3.89], [-7.68, 4.07, 3.9], [-8.59, 6.63, 3.9], [0.5, 4.06, 3.9], [-0.41, 6.63, 3.9], [-1.32, 9.2, 3.89], [-2.23, 11.77, 3.9], [-4.95, 4.07, 3.9], [-5.86, 6.63, 3.9], [-6.76, 9.19, 3.89], [-1.32, 1.5, 3.9], [-2.23, 4.06, 3.9], [-3.14, 6.62, 3.9], [1.44, 5.3, 6.07], [0.52, 7.91, 6.11], [-4.95, 7.92, 6.11], [-5.86, 10.48, 6.1], [-6.77, 13.03, 6.1], [0.5, 0.2, 6.13], [-0.41, 2.76, 6.14], [-1.32, 5.32, 6.1], [-2.25, 7.92, 6.1], [-3.16, 10.51, 6.07], [-4.04, 13.07, 6.1], [-6.77, 5.35, 6.11], [-7.68, 7.89, 6.12], [-0.41, 10.5, 6.1], [-3.13, 2.79, 6.12], [-4.03, 5.37, 6.12], [0.52, 4.04, 8.31], [-0.28, 6.46, 8.13], [-5.83, 6.63, 8.25], [-6.77, 9.2, 8.27], [-7.65, 11.75, 8.32], [1.42, 9.19, 8.29], [-1.34, 1.46, 8.24], [-2.25, 4.02, 8.3], [-3.12, 6.59, 8.34], [-4.04, 9.2, 8.3], [-4.94, 11.79, 8.26], [-7.7, 4.1, 8.27], [-8.59, 6.64, 8.3], [-1.44, 9.3, 8.15], [-2.24, 11.75, 8.27], [-4.93, 4.05, 8.24], [-7.14, 12.79, 10.63], [-7.53, 11.47, 10.67], [-4.73, 12.08, 10.48], [-5.12, 10.75, 10.42], [-2.35, 11.38, 10.67], [-2.74, 10.03, 10.78], [-0.04, 10.69, 11.16], [-0.44, 9.37, 11.31], [-6.54, 10.47, 10.42], [-6.92, 9.12, 10.52], [-4.12, 9.74, 10.6], [-4.51, 8.42, 10.59], [-1.81, 9.06, 11.2], [-2.21, 7.73, 11.25], [0.55, 8.35, 11.3], [0.16, 7.02, 11.34], [-8.31, 8.83, 10.62], [1.28, 2.35, 10.71], [-5.91, 8.12, 10.43], [-6.32, 6.78, 10.5], [-3.53, 7.42, 10.84], [-3.93, 6.1, 10.71], [-1.23, 6.71, 11.38], [-1.62, 5.4, 11.2], [1.1, 6.03, 10.98], [0.71, 4.69, 10.91], [-7.73, 6.49, 10.56], [-8.14, 5.15, 10.57], [-5.32, 5.8, 10.51], [-5.74, 4.45, 10.49], [-2.96, 5.1, 10.88], [-3.36, 3.77, 10.73], [-0.64, 4.38, 11.11], [-1.04, 3.06, 11.09], [-7.14, 4.15, 10.5], [-5.74, 13.08, 10.43], [-4.74, 3.46, 10.53], [-3.33, 12.38, 10.45], [-2.4, 2.76, 10.93], [-0.99, 11.69, 10.91], [-0.08, 2.05, 11.0], [-0.48, 0.72, 11.07], [2.29, 9.98, 10.87], [1.88, 8.66, 10.94], [-0.86, 7.86, 9.22]]}, "notes_on_the_results": {"doubts": ["For O on a site, at the interface: in RPBE+D4, the program warns that its dispersion energy in the cell without the defect may not compare with other structures'.", "For O on a site, at the interface: in RPBE+D4, the program warns that its dispersion energy at its lowest form may not compare with other structures'.", "For O as an interstitial, at the interface: its lowest form also has Mo of the clean cell over 0.7 Å from any site, as when the guest pushes an atom aside or takes its place, or the other material flexes.", "For O as an interstitial, at the interface: in RPBE+D4, the program warns that its dispersion energy in the cell without the defect may not compare with other structures'.", "For O as an interstitial, at the interface: in RPBE+D4, the program warns that its dispersion energy at its lowest form may not compare with other structures'.", "For O as an interstitial, at the interface: in RPBE+D4, the program warns that its dispersion energy at its highest point along [-111] may not compare with other structures'.", "For O as an interstitial, at the interface: in RPBE+D4, the program warns that its dispersion energy at its highest point along [1-12] may not compare with other structures'.", "For O as an interstitial, in the perfect crystal: its path is nearly flat, and in r²SCAN+rVV10, rev-vdW-DF2 and RPBE+D4 the point that the search took for its top lies under its lowest form, so the energies count from that point, and the barrier is the size of their difference."]}, "run_times": ["r²SCAN+rVV10 stresses of the perfect crystal, for its lattice, in the DFT code (1 atoms): 11 s on 16 vCPUs (AMD EPYC).", "search for forms and paths on the learned potential PET-MAD, 13 runs (128 to 185 atoms): 3 to 1,876 s each on 8 vCPUs (AMD EPYC, Intel Xeon).", "search for forms and paths on the learned potential PET-MAD (185 atoms): 5,815 s on 16 vCPUs (AMD EPYC).", "r²SCAN+rVV10 relaxations of forms, paths and saddles in the DFT code, 23 runs (128 to 185 atoms): 212 to 4,485 s each on 8 vCPUs (AMD EPYC, Intel Xeon).", "r²SCAN+rVV10 single point, with a search for lower electronic states, in the DFT code, 11 runs (128 to 185 atoms): 35 to 57 s each on one H100.", "rev-vdW-DF2 stresses of the perfect crystal, for its lattice, in the DFT code (1 atoms): 12 s on 16 vCPUs (AMD EPYC).", "rev-vdW-DF2 single point, with a search for lower electronic states, in the DFT code, 9 runs (128 to 185 atoms): 19 to 36 s each on one H100.", "RPBE+D4 stresses of the perfect crystal, for its lattice, in the DFT code (1 atoms): 9 s on 16 vCPUs (AMD EPYC).", "RPBE+D4 single point, with a search for lower electronic states, in the DFT code, 9 runs (128 to 185 atoms): 26 to 36 s each on one H100.", "r²SCAN+rVV10 single point, with a search for lower electronic states, in the DFT code, 5 runs (185 atoms): 813 to 2,631 s each on 16 vCPUs (AMD EPYC, Intel Xeon, Intel Xeon 6975P-C, Intel Xeon Platinum 8259CL)."]}